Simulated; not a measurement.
{"formula": "CaAu2F12", "space_group": "C2", "property": "orbital make-up of the electronic states", "method": {"name": "r²SCAN+rVV10, with Löwdin's projections of the states", "program": "our DFT code", "known_error": "In our tests on 61 crystals, our DFT code and VASP agreed within 0.05 eV on a centre and 1 point on a share nine times in ten, but another choice of orbitals often changes a share by 10 to 60% of itself, and typically moves a centre by 0.1 eV, or by 0.3 for an early metal's d and 0.7 for a metal's p."}, "notes": ["Our DFT code projects the states on free atoms' orbitals, made orthogonal by Löwdin's method, and our own script averages over energy, so counts and shares are approximate.", "A shell's centre is the mean energy of the middle 80% of its filled states, over all its element's atoms, and its marks are the means around their 10% and 90% points. Its count includes its share of the bonds, so a formally empty shell has one too.", "What a shell has below the lowest energy that is counted, as in the 2s bands of N, O and F, is left out, so its count can be short.", "Energies are from the valence-band top, and states are counted down to −12 eV. A shell may have gaps between its marks, so its centre is a mean and needn't be a level. Weight in a distant band can pull a mark far out, and the centre too.", "The shares of the highest filled and the lowest empty state are means over any states that are degenerate with them. Those within 0.3 eV can differ, since a flatter band nearby can outweigh that state.", "The rest of the states lies in shells that aren't named, such as most elements' outer s, or in no orbital, as between the atoms. Most metals' empty p shells aren't projected on, so their neighbours' counts and shares take in part of that weight.", "The empty d shell of Ca is projected on for the shares, and not for the counts.", "The d shell of Ca is wide enough to take in part of the neighbours' states, so its weight in the filled states can be too high.", "These states are calculated without spin–orbit coupling, which would split Au 5d.", "The remaining notes are on the crystal's structure and ground state.", "In our tests on compounds of Rh, Ir, Pd, Pt or Au with oxygen or a halogen, the gap in r²SCAN+rVV10 was typically 30 to 50% narrower than HSE06's, which may itself be too wide."], "structure": {"cell": {"a": 5.104, "b": 8.717, "c": 9.591, "beta": 100.35}, "sites": [["Ca", "2a", 0, 0, 0], ["Au", "4c", 0.0849, 0.6629, 0.2642], ["F", "4c", 0.0921, 0.5033, 0.8614], ["F", "4c", 0.1221, 0.8126, 0.8616], ["F", "4c", 0.146, 0.1734, 0.8567], ["F", "4c", 0.1865, 0.6542, 0.6277], ["F", "4c", 0.2171, 0.0135, 0.6218], ["F", "4c", 0.2414, 0.32, 0.6213]], "relaxed_in": "r²SCAN+rVV10", "starting_structure": "a guess, made by putting other elements into another crystal's structure, and relaxing or resizing it with learned potentials"}, "values": {"filled_shells": {"Au 5d": {"electrons_per_atom": 7.9, "centre_eV": -5.2, "lower_mark_eV": -6.8, "upper_mark_eV": -0.4}, "F 2p": {"electrons_per_atom": 5.5, "centre_eV": -2.35, "lower_mark_eV": -5.6, "upper_mark_eV": -0.5}}, "shares_within_0.3_eV_of_the_valence_band_top_percent": {"F 2p": 78, "Au 5d": 21, "the rest": 1}, "shares_within_0.3_eV_of_the_conduction_band_bottom_percent": {"F 2p": 54, "Au 5d": 41, "Ca 3d": 1, "the rest": 4}, "shares_of_the_highest_filled_state_percent": {"F 2p": 79, "Au 5d": 20, "the rest": 1}, "shares_of_the_lowest_empty_state_percent": {"F 2p": 52, "Au 5d": 42, "Ca 3d": 1, "the rest": 4}}, "ground_state": {"method": "r²SCAN+rVV10", "program": "our DFT code", "energy_above_hull_meV_per_atom": 0, "magnetic_order": "none"}, "notes_on_the_results": {"notes": ["The remaining notes are on the crystal's structure and ground state.", "The crystal's relaxation began in space group P1 with 15 atoms in the primitive cell, and ended within 0.03 Å of the higher symmetry of space group C2.", "An estimate puts this formula's other structure higher. It rests on a stored DFT result in our DFT code's r²SCAN, shifted by a fit to the scale of our DFT code's r²SCAN+rVV10. Only the shift depends on a structure that a learned potential relaxed."]}, "run_times": {"this_property": ["Our DFT code, r²SCAN+rVV10 single point with density of states, 2 runs (15 atoms, 108 k-points, 1,014-point k-mesh for the density of states): 90 to 91 s each on 16 vCPUs (AMD EPYC).", "Of these, the runs added for the analysis of the shells (methods run: r²SCAN+rVV10) used 24 vCPU-minutes.", "Of these, the runs added for the analysis of the band edges (methods run: r²SCAN+rVV10) used 24 vCPU-minutes.", "A calculation may also rest on runs that weren't added for it."]}}